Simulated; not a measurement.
{"formula": "RaYCuSe3", "space_group": "Cmcm", "property": "band gap", "method": {"name": "HSE06, without phonons or spin–orbit coupling, but for the values that name the coupling", "program": "dft", "known_error": "In our tests on 80 compounds of Cu or Ag, HSE06 missed the measured gap by 0.35 eV on average, and was usually too narrow."}, "notes": ["The change that spin–orbit coupling makes to the gap is from HSE06 made self-consistent with it.", "Coordinates of k are in the reciprocal axes of the conventional cell.", "The remaining notes are on the crystal's structure and ground state.", "Nearly all the compounds of Ra from which the hull is built are copies of like elements' compounds, so a missing competing phase is likelier than usual."], "structure": {"cell": {"a": 4.181, "b": 14.224, "c": 10.633}, "sites": [["Ra", "4c", 0, 0.2555, 0.25], ["Y", "4a", 0, 0, 0], ["Cu", "4c", 0, 0.5346, 0.25], ["Se", "4c", 0, 0.9369, 0.25], ["Se", "8f", 0, 0.3679, 0.5594]], "relaxed_in": "r²SCAN+rVV10", "starting_structure": "a guess, made by putting other elements into another crystal's structure, with its cell estimated from like compounds, by learned potentials and a fit to DFT's volumes"}, "values": {"band_gap_eV": 1.84, "gap_type": "indirect", "valence_top_at": "Γ", "conduction_bottom_at": "zone-boundary point k = (0, 1, 0)", "least_direct_gap_eV": 2.14, "least_direct_gap_at": "zone-boundary point k = (0, 1, 0)", "band_gap_with_spin_orbit_eV": 1.74, "least_direct_gap_with_spin_orbit_eV": 2.06}, "ground_state": {"method": "r²SCAN+rVV10", "program": "dft", "energy_above_hull_meV_per_atom": 0, "band_gap_eV": 1.25, "band_gap_with_spin_orbit_eV": 1.19, "magnetic_order": "none"}, "run_times": {"this_property": ["HSE06 single point, 2 runs (12 atoms): 11 s (12 k-points) and 42 s (48 k-points) on 16 vCPUs (Intel Xeon).", "HSE06+SOC single point (12 atoms, 12 k-points): 3.4 min on 32 vCPUs (Intel Xeon).", "Together these used 2.1 vCPU-hours."]}}